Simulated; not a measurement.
{"material": "P-6m2 MoP(10-10) on I4₁/a BaAu₂O₄(101)", "family": "metals on semiconductors and insulators", "design": {"substrate": "BaAu2O4", "film": "MoP", "fit": 1}, "method": "One abrupt interface between two stoichiometric slabs in vacuum, at 0 K, with the film strained to the substrate. Indices are on the axes of each space group's standard setting. Each crystal was relaxed beforehand in r²SCAN+rVV10 in VASP. The learned potential PET-MAD ranked its faces and endings, and with D3 chose the arrangement, and but for magnetic metals and some other magnets set the film's thinning and inner displacements and each slab's far face, which DFT holds as they are. r²SCAN+rVV10 in our DFT code (PAW, 480 eV, dipole correction) relaxed up to 6 Å on each side of the interface, and the same atoms of each slab alone, for up to three pairs of endings. The values are those of the pair with the highest work of separation less the cost of its two cuts, which is the potential's less what the bare slabs gain in DFT. Band edges are those of the unstrained bulk crystals in HSE06, plus any spin–orbit shift from r²SCAN in VASP, lined up by the atoms' potentials in each slab's middle, and followed to the interface along any field there.", "check_against_measurements": {"summary": "The barriers were compared with published measurements on 249 pairs, whatever face was measured and with a pair's two barriers related by its measured gap, and were 0.45 eV off for electrons and 0.53 for holes (root mean square), with the largest misses on wide gaps. Their differences between two substrates under one metal beat predicting none, though for electrons only narrowly without the gaps of over 5 eV, but those between two metals on one substrate didn't: they were 0.44 eV off against 0.38, though 70% of those measured at 0.2 eV or more had the right sign. The works were compared with those of 62 pairs, mostly from liquid drops on ceramics or glass and then raised by 28% (the median by which the solid metals' calculated surface energies exceed their liquids' measured surface tensions), and were 0.76 J/m² too high on average, most of all on nitrides, SiC and diamond, and their differences were worse than predicting none (1.04 against 0.54 J/m²). The dipole is unchecked. Where two metals' barriers were calculated to differ by 0.65 eV or more, the measured difference was typically a third of that, so a ranking of metals is the calculation's, and may not hold in real contacts. The 25 electron barriers that were calculated at 0.6 eV or less, with 1.5 eV or more for holes, were 0.5 eV too low on average. About a fifth of the library was added after this comparison: most of its magnets, ordered alloys and semimetals, every crystal of over 24 atoms, and those with Pr, Nd or a noble gas. Eleven electron barriers with those metals, seven of them Cr's, were then 0.77 eV off, or 0.43 without Cr on BN, which was 2.2 eV too low. Three more were stopped unfinished.", "properties": {"electron barrier": {"bar": "missed, with an error in a change of substrate of 0.63 eV, against a bar of 0.40 and 1.31 for predicting no change", "least_change_taken_as_resolved": "0.65 eV"}, "hole barrier": {"bar": "missed, with an error in a change of substrate of 0.80 eV, against a bar of 0.40 and 1.71 for predicting no change", "least_change_taken_as_resolved": "0.8 eV"}}, "failed": {"a barrier's change between two metals on one substrate": "an error of 0.44 eV, against a bar of 0.40 and 0.38 for predicting no change", "work of separation": "an error in a change of 1.04 J/m², against a bar of 0.45 and 0.54 for predicting no change"}}, "warnings": ["Nothing tests whether the two crystals would react, or whether this interface could be grown. Other faces, endings or oxygen contents can give very different values."], "caution": "Some of these results are doubtful; see the notes after them.", "substrate": {"formula": "BaAu2O4", "space_group": "I4_1/a", "lattice_lengths_A": [6.426, 6.426, 10.284], "face": "(101)", "cells_in_the_ending": 2, "outer_planes_before_relaxing": "Au, Ba₂O₂ at 0.8 Å, O₂ at 1.0 Å, O₂ at 1.7 Å", "hse06_gap_eV": 3.01, "r2scan_rvv10_gap_without_spin_orbit_coupling_eV": 1.83, "spin_orbit_coupling_included": true, "bare_ionisation_energy_eV": 5.7, "bare_electron_affinity_eV": 2.69}, "film": {"formula": "MoP", "space_group": "P-6m2", "lattice_lengths_A": [3.229, 3.229, 3.18], "face": "(10-10)", "cells_in_the_ending": 1, "outer_planes_before_relaxing": "P, Mo at 0.9 Å, P at 2.8 Å", "note": "The lattice lengths are the unstrained crystal's, and the bare levels the strained film's.", "bare_work_function_eV": 5.39}, "fit": "8 cells of MoP(10-10) on 2 of BaAu₂O₄(101), with [1-216] along [1-1-1], in 77.9 Å² and 192 atoms; the film is strained by −0.5% and −4.7% in the plane and +2.3% along its normal", "values": {"electron_barrier_eV": 1.09, "hole_barrier_eV": 1.92, "work_of_separation_J_per_m2": 1.66, "shortest_distance_across_A": 1.53, "interface_dipole_eV": 1.6}, "standard_errors": {"electron_barrier_eV": 0.1, "hole_barrier_eV": 0.1, "interface_dipole_eV": 0.1}, "definitions": {"electron_barrier_eV": "The substrate's conduction edge less the Fermi level.", "hole_barrier_eV": "The Fermi level less the substrate's valence edge.", "work_of_separation_J_per_m2": "The energy to part the interface into two relaxed slabs, with the film still strained.", "shortest_distance_across_A": "The shortest distance between an atom of the substrate and one of the film.", "interface_dipole_eV": "How far joining raises the film's levels against the substrate's, from where a common vacuum level puts them.", "standard_errors": "Rough allowances for tied endings, a field in a slab, charge in r²SCAN's bands or a semimetal's gap on the k-mesh. They aren't statistical, and leave out the method's own error."}, "search": ["the learned potential PET-MAD, with D3's dispersion, relaxed 32 placings of 2 pairs of endings, and has a work of separation of 1.88 J/m² for this one", "BaAu₂O₄(101) is made neutral by a partly filled outer plane, and ends, before relaxing and in 2 cells of its face, in Au, Ba₂O₂ at 0.8 Å, O₂ at 1.0 Å, O₂ at 1.7 Å", "MoP ends, before relaxing and in one cell of its face, in P, Mo at 0.9 Å, P at 2.8 Å"], "other_endings": ["in the same DFT with BaAu₂O₄ ending in O, Au at 1.0 Å, Ba₂O₂ at 1.7 Å, O at 2.0 Å, which ranks 0.35 J/m² behind: electron barrier 1.81 eV, hole barrier 1.20 eV, dipole +0.58 eV and work of separation 1.24 J/m² (its joined cell's furthest atom, of O, moved 0.96 Å; less sure, for states deep in a bare slab's gap)"], "bonding": "shortest distance across 1.53 Å (P–O, the film's atom first); contacts within 1.17 times their covalent radii and 0.7 Å of both atoms' shortest: P–O 3.9 per nm² at 1.53–1.59 Å, P–Au 2.6 per nm² at 2.38–2.66 Å, Mo–Au 1.3 per nm² at 2.83 Å, P–Ba 3.9 per nm² at 3.05–3.22 Å, Mo–Ba 1.3 per nm² at 3.78 Å", "structure": {"cell_A": [[3.213, 6.063, 0.0], [-9.639, 6.063, 0.0], [0.0, 0.0, 48.0]], "symbols": "Au Ba Ba O O O O O O O O Au Au Au Au Au Au O O O O O O O O Ba Ba Au Au Ba Ba O O O O O O O O Au Au Au Au Au Au O O O O O O O O Ba Ba Au Au Ba Ba O O O O O O O O Au Au Au Au Au Au O O O O O O O O Ba Ba Au Au Ba Ba O O O O O O O O Au Au Au Au Au Au O O O O O O O O Ba Ba Au Mo P Mo P Mo P Mo P Mo P Mo P Mo P Mo P Mo P Mo P Mo P Mo P Mo P Mo P Mo P Mo P Mo P Mo P Mo P Mo P Mo P Mo P Mo P Mo P Mo P Mo P Mo P Mo P Mo P Mo P Mo P Mo P Mo P Mo P Mo P Mo P Mo P Mo P Mo P Mo P", "substrate_atoms": 112, "positions_from_the_learned_potential_A": [[0.21, 5.86, 6.54], [-3.38, 8.54, 6.76], [0.02, 2.48, 6.78], [-7.4, 4.94, 6.97], [-1.54, 4.97, 6.63], [2.04, 6.36, 7.13], [-4.76, 6.39, 7.24], [-4.36, 3.56, 7.76], [-7.39, 9.65, 7.79], [-1.85, 7.18, 8.56], [-8.14, 7.19, 8.6], [-8.04, 5.19, 8.76], [-3.33, 2.14, 8.71], [-4.84, 5.23, 8.78], [-1.8, 5.16, 8.62], [-6.43, 8.21, 8.78], [1.75, 5.25, 8.81], [-1.61, 3.18, 8.77], [-4.73, 9.26, 8.97], [-5.49, 6.8, 9.84], [0.93, 6.82, 9.78], [-4.93, 4.16, 10.51], [1.49, 4.21, 10.51], [-2.21, 5.36, 10.6], [-5.5, 11.51, 10.68], [-3.2, 7.95, 10.78], [-0.01, 1.93, 10.77], [-3.21, 3.85, 11.47], [-6.43, 9.94, 11.5], [-6.43, 5.79, 12.17], [-0.0, 5.79, 12.17], [-7.37, 8.36, 12.32], [-0.95, 8.36, 12.32], [-1.49, 3.52, 12.47], [-4.71, 9.58, 12.47], [-4.16, 6.99, 13.18], [-0.95, 0.93, 13.18], [-4.93, 4.52, 14.08], [1.49, 4.52, 14.08], [-8.03, 8.59, 14.21], [-3.21, 5.56, 14.21], [-4.82, 8.59, 14.21], [-1.61, 8.59, 14.21], [-6.43, 11.62, 14.21], [-1.61, 2.52, 14.21], [-1.49, 6.59, 14.34], [-7.92, 6.59, 14.34], [-5.48, 10.18, 15.24], [-2.27, 4.12, 15.24], [-4.93, 7.59, 15.95], [-1.72, 1.53, 15.95], [-2.27, 8.82, 16.1], [0.95, 2.75, 16.1], [-6.43, 5.32, 16.25], [0.0, 5.32, 16.25], [-3.21, 7.26, 16.94], [-0.0, 1.19, 16.94], [-6.43, 9.2, 17.62], [-3.21, 3.14, 17.62], [2.27, 5.7, 17.77], [-4.16, 5.7, 17.77], [-1.49, 6.92, 17.92], [-7.92, 6.92, 17.92], [-4.16, 10.4, 18.63], [-0.95, 4.33, 18.63], [-4.93, 7.93, 19.53], [-1.72, 1.86, 19.53], [1.61, 5.93, 19.66], [-3.21, 8.96, 19.66], [-8.03, 5.93, 19.66], [-4.82, 5.93, 19.66], [-0.0, 2.9, 19.66], [-1.61, 5.93, 19.66], [-4.71, 3.93, 19.79], [1.72, 3.93, 19.79], [-8.69, 7.52, 20.69], [-2.27, 7.52, 20.69], [-4.93, 11.0, 21.4], [-1.72, 4.93, 21.4], [-5.48, 6.16, 21.55], [0.95, 6.16, 21.55], [-6.43, 8.72, 21.7], [-3.21, 2.66, 21.7], [-6.44, 4.62, 22.42], [-0.0, 4.62, 22.42], [0.01, 0.48, 22.95], [-3.22, 6.56, 22.99], [-0.98, 3.11, 23.29], [-4.22, 9.14, 23.32], [-4.7, 4.32, 23.37], [1.72, 4.25, 23.47], [-7.63, 7.76, 24.4], [-0.96, 7.73, 23.95], [-8.12, 5.2, 24.92], [-1.6, 5.3, 24.95], [-1.48, 3.34, 25.2], [-6.48, 6.3, 25.17], [1.6, 3.44, 25.34], [-4.77, 9.31, 25.25], [0.07, 6.39, 25.0], [-4.85, 3.21, 25.04], [-4.77, 7.32, 25.28], [-1.45, 1.37, 25.14], [1.09, 5.15, 26.17], [-5.56, 4.76, 26.08], [1.38, 2.79, 27.37], [-1.88, 8.13, 26.65], [-5.21, 9.66, 27.39], [-1.91, 3.51, 27.42], [-9.45, 6.35, 26.69], [-3.34, 5.85, 26.75], [-0.26, 7.2, 27.6], [-0.23, 7.95, 41.46], [-5.05, 3.4, 40.69], [-1.84, 7.95, 38.77], [-3.44, 9.46, 37.8], [-0.23, 7.95, 35.91], [-5.05, 3.4, 34.95], [-1.83, 7.94, 33.07], [-3.45, 9.44, 32.1], [-3.48, 7.96, 30.23], [-5.07, 3.42, 29.17], [-6.66, 4.92, 41.46], [-8.27, 6.43, 40.69], [-5.05, 10.98, 38.77], [-0.23, 0.37, 37.8], [-6.66, 4.91, 35.91], [-8.26, 6.43, 34.95], [-5.05, 10.97, 33.07], [-0.24, 0.35, 32.08], [-6.7, 10.94, 30.18], [-8.23, 6.4, 29.36], [-3.45, 4.92, 41.46], [-5.05, 6.43, 40.69], [-5.05, 4.92, 38.77], [-6.66, 6.43, 37.8], [-3.44, 4.91, 35.91], [-5.05, 6.43, 34.95], [-5.06, 4.91, 33.08], [-6.66, 6.43, 32.11], [-6.66, 4.89, 30.28], [-5.1, 6.45, 29.23], [-0.23, 1.89, 41.46], [-1.84, 3.4, 40.69], [-1.84, 1.89, 38.77], [-3.44, 3.4, 37.8], [-0.23, 1.88, 35.91], [-1.84, 3.4, 34.95], [-1.84, 1.88, 33.06], [-3.45, 3.42, 32.12], [-0.21, 7.98, 30.29], [-1.81, 3.43, 29.02], [-6.66, 7.95, 41.46], [1.37, 3.4, 40.69], [-8.26, 7.95, 38.77], [-0.23, 3.4, 37.8], [-6.66, 7.95, 35.91], [1.38, 3.4, 34.95], [-8.27, 7.95, 33.06], [-0.23, 3.4, 32.07], [-0.24, 1.88, 30.23], [1.38, 3.28, 28.92], [-3.45, 7.95, 41.46], [-5.05, 9.46, 40.69], [-5.05, 7.95, 38.77], [-6.66, 9.46, 37.8], [-3.44, 7.95, 35.91], [-5.05, 9.46, 34.95], [-5.06, 7.95, 33.07], [-6.67, 9.48, 32.07], [-6.66, 7.96, 30.25], [-5.08, 9.47, 28.96], [-0.23, 4.92, 41.46], [-1.84, 6.43, 40.69], [-1.84, 4.92, 38.77], [-3.44, 6.43, 37.8], [-0.23, 4.91, 35.91], [-1.84, 6.43, 34.95], [-1.84, 4.92, 33.07], [-3.45, 6.44, 32.11], [-3.47, 4.91, 30.28], [-1.84, 6.44, 29.41], [-6.66, 10.98, 41.46], [1.37, 6.43, 40.69], [1.38, 4.92, 38.77], [-0.23, 6.43, 37.8], [-6.66, 10.98, 35.91], [1.38, 6.43, 34.95], [1.37, 4.91, 33.07], [-0.23, 6.41, 32.09], [-0.2, 4.87, 30.2], [1.36, 6.47, 29.19]], "relaxed_positions_A": [[0.21, 5.86, 6.54], [-3.38, 8.54, 6.76], [0.02, 2.48, 6.78], [-7.4, 4.94, 6.97], [-1.54, 4.97, 6.63], [2.04, 6.36, 7.13], [-4.76, 6.39, 7.24], [-4.36, 3.56, 7.76], [-7.39, 9.65, 7.79], [-1.85, 7.18, 8.56], [-8.14, 7.19, 8.6], [-8.04, 5.19, 8.76], [-3.33, 2.14, 8.71], [-4.84, 5.23, 8.78], [-1.8, 5.16, 8.62], [-6.43, 8.21, 8.78], [1.75, 5.25, 8.81], [-1.61, 3.18, 8.77], [-4.73, 9.26, 8.97], [-5.49, 6.8, 9.84], [0.93, 6.82, 9.78], [-4.93, 4.16, 10.51], [1.49, 4.21, 10.51], [-2.21, 5.36, 10.6], [-5.5, 11.51, 10.68], [-3.2, 7.95, 10.78], [-0.01, 1.93, 10.77], [-3.21, 3.85, 11.47], [-6.43, 9.94, 11.5], [-6.43, 5.79, 12.17], [0.0, 5.79, 12.17], [-7.37, 8.36, 12.32], [-0.95, 8.36, 12.32], [-1.49, 3.52, 12.47], [-4.71, 9.58, 12.47], [-4.16, 6.99, 13.18], [-0.95, 0.93, 13.18], [-4.93, 4.52, 14.08], [1.49, 4.52, 14.08], [-8.03, 8.59, 14.21], [-3.21, 5.56, 14.21], [-4.82, 8.59, 14.21], [-1.61, 8.59, 14.21], [-6.43, 11.62, 14.21], [-1.61, 2.52, 14.21], [-1.49, 6.59, 14.34], [-7.92, 6.59, 14.34], [-5.48, 10.18, 15.24], [-2.27, 4.12, 15.24], [-4.93, 7.59, 15.95], [-1.72, 1.53, 15.95], [-2.27, 8.82, 16.1], [0.95, 2.75, 16.1], [-6.43, 5.32, 16.25], [0.0, 5.32, 16.25], [-3.21, 7.26, 16.94], [0.0, 1.19, 16.94], [-6.43, 9.2, 17.62], [-3.21, 3.14, 17.62], [2.27, 5.7, 17.77], [-4.16, 5.7, 17.77], [-1.49, 6.92, 17.92], [-7.92, 6.92, 17.92], [-4.16, 10.4, 18.63], [-0.95, 4.33, 18.63], [-4.93, 7.93, 19.53], [-1.72, 1.86, 19.53], [1.61, 5.93, 19.66], [-3.21, 8.96, 19.66], [-8.03, 5.93, 19.66], [-4.82, 5.93, 19.66], [0.0, 2.9, 19.66], [-1.61, 5.93, 19.66], [-4.71, 3.93, 19.79], [1.72, 3.93, 19.79], [-8.69, 7.52, 20.69], [-2.27, 7.52, 20.69], [-4.93, 11.0, 21.4], [-1.72, 4.93, 21.4], [-5.48, 6.16, 21.55], [0.95, 6.16, 21.55], [-6.43, 8.72, 21.7], [-3.21, 2.66, 21.7], [-6.47, 4.66, 22.47], [0.04, 4.54, 22.32], [0.02, 0.43, 22.97], [-3.29, 6.61, 22.99], [-0.78, 2.89, 22.92], [-4.32, 9.24, 23.41], [-4.75, 4.38, 23.43], [1.72, 4.18, 23.45], [-7.67, 7.74, 24.53], [-1.1, 7.79, 23.91], [-8.16, 5.24, 25.19], [-1.78, 5.36, 24.78], [-1.72, 3.37, 24.88], [-6.49, 6.32, 25.32], [1.54, 3.49, 25.34], [-4.8, 9.34, 25.36], [-0.09, 6.4, 24.91], [-4.9, 3.25, 25.07], [-4.77, 7.34, 25.35], [-1.64, 1.39, 24.91], [0.99, 5.21, 26.08], [-5.53, 4.79, 26.18], [1.34, 2.92, 27.47], [-1.87, 8.11, 26.63], [-5.26, 9.55, 27.48], [-1.86, 3.55, 27.79], [-9.65, 6.71, 26.63], [-3.24, 5.8, 26.77], [-0.22, 7.33, 27.64], [-0.29, 7.95, 41.59], [-5.11, 3.4, 40.81], [-1.89, 7.95, 38.9], [-3.5, 9.46, 37.93], [-0.29, 7.94, 36.04], [-5.1, 3.4, 35.07], [-1.89, 7.95, 33.19], [-3.51, 9.45, 32.21], [-3.52, 7.96, 30.32], [-5.08, 3.43, 29.27], [-6.71, 4.92, 41.59], [-8.32, 6.43, 40.81], [-5.11, 10.98, 38.9], [-0.29, 0.37, 37.93], [-6.71, 4.91, 36.04], [-8.32, 6.43, 35.07], [-5.11, 10.97, 33.17], [-0.28, 0.34, 32.19], [-6.76, 10.95, 30.24], [-8.29, 6.38, 29.34], [-3.5, 4.92, 41.59], [-5.11, 6.43, 40.81], [-5.11, 4.92, 38.9], [-6.71, 6.43, 37.93], [-3.5, 4.91, 36.04], [-5.1, 6.43, 35.07], [-5.12, 4.91, 33.18], [-6.72, 6.43, 32.21], [-6.7, 4.9, 30.35], [-5.14, 6.44, 29.29], [-0.29, 1.89, 41.59], [-1.89, 3.4, 40.81], [-1.89, 1.88, 38.9], [-3.5, 3.4, 37.93], [-0.29, 1.88, 36.04], [-1.89, 3.4, 35.07], [-1.88, 1.88, 33.18], [-3.49, 3.4, 32.26], [-0.27, 7.96, 30.4], [-1.84, 3.43, 29.31], [-6.71, 7.95, 41.59], [1.32, 3.4, 40.81], [-8.32, 7.95, 38.9], [-0.29, 3.4, 37.93], [-6.71, 7.94, 36.04], [1.32, 3.4, 35.07], [-8.32, 7.94, 33.17], [-0.28, 3.4, 32.21], [-0.25, 1.88, 30.35], [1.33, 3.32, 29.01], [-3.5, 7.95, 41.59], [-5.11, 9.46, 40.81], [-5.11, 7.95, 38.9], [-6.71, 9.46, 37.93], [-3.5, 7.94, 36.04], [-5.1, 9.46, 35.07], [-5.12, 7.95, 33.18], [-6.71, 9.47, 32.17], [-6.71, 7.95, 30.32], [-5.12, 9.46, 29.03], [-0.29, 4.92, 41.59], [-1.89, 6.43, 40.81], [-1.89, 4.92, 38.9], [-3.5, 6.43, 37.93], [-0.29, 4.91, 36.04], [-1.89, 6.43, 35.07], [-1.89, 4.92, 33.18], [-3.51, 6.45, 32.24], [-3.54, 4.91, 30.43], [-1.89, 6.41, 29.49], [-6.71, 10.98, 41.59], [1.32, 6.43, 40.81], [1.32, 4.92, 38.9], [-0.29, 6.43, 37.93], [-6.71, 10.98, 36.04], [1.32, 6.43, 35.07], [1.33, 4.9, 33.18], [-0.27, 6.42, 32.24], [-0.22, 4.91, 30.35], [1.32, 6.5, 29.23]], "largest_force_eV_per_A": 0.033}, "notes_on_the_results": {"known_limit": "The crystals have begun to react or mix, which the values include, where atoms have lost at least half of their shortest bonds to their own crystal and are bonded to the other: 1 O of BaAu₂O₄ (from Au to P) and 1 Au of BaAu₂O₄ (from O to P). Against measurements of liquid metals on crystals with a gap, this method's works of separation did worse than predicting no change. They are those of ideal, clean faces, and can be many times the measured ones, above all on diamond, SiC and nitrides. Our DFT code often warns that a k-mesh, which is shifted off Γ, lacks the crystal's symmetry. For 107 bulk crystals with that warning, the HSE06 gaps were within 0.1 eV of VASP's. Its effect on the slabs is untested.", "warnings": ["The slab of BaAu₂O₄ carries a field, by which its levels are put 0.65 eV lower at the interface than in its middle. The values are less sure for that.", "Alone, the slab of BaAu₂O₄ has states deep in its gap, as a face that isn't fully reconstructed does. Its bare levels, the dipole and the work may therefore be far from a real surface's."]}, "run_times": ["structure search with the learned potential PET-MAD and D3 (192 atoms): 467 s on 16 vCPUs (AMD EPYC).", "r²SCAN+rVV10 potentials and edges of a bulk crystal in our DFT code (14 atoms): 7 s on 16 vCPUs (AMD EPYC).", "HSE06 band edges of a bulk crystal in our DFT code (14 atoms): 18 s on 16 vCPUs (Intel Xeon).", "r²SCAN+rVV10 relaxation of a slab in our DFT code, 5 runs (80 to 192 atoms): 65 to 1,365 s each on 16 vCPUs (AMD EPYC, Intel Xeon).", "r²SCAN+rVV10 single point of a slab in our DFT code, 2 runs (192 atoms): 391 to 483 s each on 60 vCPUs (AMD EPYC).", "r²SCAN+rVV10 single point of a slab in our DFT code, 3 runs (80 to 112 atoms): 142 to 433 s each on 16 vCPUs (AMD EPYC, Intel Xeon)."]}